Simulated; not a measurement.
{"property": "how strain changes a point defect's energies", "host": "monoclinic HfO2", "formula": "HfO2", "defect": "Sc on a site of Hf paired with Ta on a site of Hf", "symbol": "Sc_Hf–Ta_Hf", "method": "Plane-wave PAW DFT, in a supercell of 144 sites with one k-point away from Γ, Gaussian smearing of 0.01 eV and no symmetry, at 0 K and without vibrations, dispersion or spin–orbit coupling. Each charge starts from its own lowest site, structure and spin, which a search of many sites, rebonded shapes and random moves had found in r²SCAN and HSE06, without strain and with an older build. HSE06 relaxed the atoms to 0.005 eV/Å without strain, and to 0.01 at each strain of the series. DD-r²SCAN, r²SCAN and HSEsol each moved the atoms again, without strain. Each method has its own lattice and elastic constants, and its cutoff's middle is 510 eV in HSE06, 570 eV in DD-r²SCAN, 570 eV in r²SCAN and 570 eV in HSEsol. DD-r²SCAN is a dielectric-dependent global hybrid on r²SCAN, whose 22.0% of exact exchange is the inverse of r²SCAN's optical permittivity. Each relaxed cell was searched for lower electronic states, with an open shell's net spin held. A strained one starts from the unstrained structure and magnetic order, so another form may come lower under strain. Dipoles come from the stress less the perfect supercell's, averaged over the defect's own symmetry. Charged formation energies have Kumagai and Oba's correction, with r²SCAN's static permittivity and its slope in the strain. Their dipoles take the band edge's own slope, in place of the program's estimated offset.", "known_error": "Against measurements, and as a share of their mean size, HSE06 missed the volumes of 12 dopants in Si, Ge, GaAs and diamond by 20% on average, the pressure shifts of 16 levels in Si, Ge, GaAs and InP by 19%, and the traceless dipoles of 6 defects in Si and diamond by 26%, with every clear sign right. Most of those levels' shifts are largely the band's own. No other host was checked, and so no oxide or nitride.", "definitions": "Strain and stress are positive in tension. The conventional cell's a lies along x and its b in the plane of x and y, and tensors are listed as xx, yy, zz, yz, xz and xy. The elastic dipole is minus the formation energy's slope in the strain, with the atoms' chemical potentials fixed. The relaxation volume is that energy's slope in the pressure, where 1 Å³ is 6.24 meV/GPa. It's the crystal's change of volume at a fixed number of sites. An atom's listed neighbours are only its nearest, and may leave out bonds that are over about a tenth longer. A charged defect's values depend on where its electrons go, and have the Fermi level tied to the valence band's top unless they name the conduction band. Where a strain splits either edge, dipoles and slopes take its mean, while the series takes the highest valence state and the lowest conduction one. Under biaxial strain the crystal is a film on the named plane with a free face, and under uniaxial stress a bar along the named direction with free sides, both by linear elasticity. The values hold only for the printed form and its copies under the host's symmetry. Any form on an unlike site or along an unlike bond wasn't strained, though it can lie close in energy and have slopes of the other sign.", "notes": ["By the search it can also take the charge -2, at which it wasn't strained.", "All the methods share a supercell and k-point that needn't have the host's symmetry. Where an unpaired electron has nearly equal orbitals to choose from, that can pick one or turn the dipole.", "r²SCAN has no value for the charge +1, since its spin was shared out differently."], "host_crystal": {"space_group": "P2_1/c", "a_b_c_Å": {"HSE06": [5.127, 5.174, 5.302], "DD-r²SCAN": [5.102, 5.164, 5.274], "r²SCAN": [5.113, 5.182, 5.295], "HSEsol": [5.083, 5.153, 5.247]}, "β_in_HSE06_degrees": 99.6, "volume_per_atom_Å3": {"HSE06": 11.56, "DD-r²SCAN": 11.42, "r²SCAN": 11.53, "HSEsol": 11.3}, "bulk_modulus_GPa": {"HSE06": 209, "DD-r²SCAN": 202, "r²SCAN": 195, "HSEsol": 197}, "elastic_constants_in_HSE06_GPa": {"C11": 358, "C12": 180, "C13": 107, "C15": 45, "C22": 421, "C23": 174, "C25": -9, "C33": 305, "C35": 2, "C44": 97, "C46": -11, "C55": 101, "C66": 141}, "band_gap_eV": {"HSE06": 5.72, "DD-r²SCAN": 6.59, "r²SCAN": 4.59, "HSEsol": 5.64}, "gap_under_pressure_meV_per_GPa": {"HSE06": 0.4, "DD-r²SCAN": 7.8, "r²SCAN": 5.4, "HSEsol": 11.3}, "dipole_to_add_per_unit_charge_for_the_conduction_band_in_HSE06_eV": [0.9, 1.7, -2.1, 0.0, -2.7, 0.0]}, "states": [{"charge": 1, "net_spin_μB": 1, "structure_in_HSE06": {"point_group_within_0.04_Å": "1", "in_words": "One Sc has 7 O at 2.04 to 2.31 Å, and lies on a site of Hf, which in the perfect crystal has 7 neighbours at a mean 2.15 Å. One Ta has 7 O at 1.94 to 2.22 Å, and lies on a site of Hf, which in the perfect crystal has 7 neighbours at a mean 2.15 Å. The largest moments, in μB, are 0.77 on O.", "nearest_atoms_Å": ["Sc 1.09 1.24 0.25", "Ta -1.10 -1.24 -0.26", "O -2.25 0.16 0.44", "O -2.71 -2.34 -0.54", "O 0.39 -0.21 -1.18", "O 2.87 0.25 0.46", "O -0.47 -2.68 1.08", "O -1.82 -0.61 -2.08", "O 1.90 2.02 2.04", "O -0.02 -0.27 1.36", "O -0.47 2.43 1.18", "O 2.40 2.79 -0.54", "O -0.04 -2.78 -1.45", "O 0.05 2.38 -1.47"]}, "Bader_charges_and_volumes_in_HSE06": "Sc +2.18 e and 8.2 Å³; Ta +3.11 e and 9.0 Å³; the perfect host's Hf +2.77 e and 9.8 Å³; the perfect host's O -1.39 e and 12.5 Å³", "elastic_dipole_eV": {"HSE06": [-5.3, -5.2, -3.0, -0.7, 0.4, 3.0], "DD-r²SCAN": [-5.8, -5.2, -3.5, -0.8, 0.4, 3.4], "HSEsol": [-6.2, -5.7, -4.6, -0.7, 0.4, 3.0]}, "relaxation_volume_Å3": {"HSE06": -3.3, "DD-r²SCAN": -3.7, "HSEsol": -4.4}, "relaxation_volume_with_the_Fermi_level_at_the_conduction_band_Å3": {"HSE06": -3.2, "DD-r²SCAN": -2.5, "HSEsol": -2.6}, "slopes_of_the_formation_energy": {"meV_per_%_of_biaxial_strain": {"(0 0 1)": {"HSE06": 79, "DD-r²SCAN": 78, "HSEsol": 76}}, "meV_per_%_of_strain_under_uniaxial_stress": {"[1 0 0]": {"HSE06": 32, "DD-r²SCAN": 37, "HSEsol": 38}}}}, {"charge": 0, "net_spin_μB": 0, "structure_in_HSE06": {"point_group_within_0.1_Å": "1", "in_words": "One Sc has 7 O at 2.05 to 2.31 Å, and lies on a site of Hf, which in the perfect crystal has 7 neighbours at a mean 2.15 Å. One Ta has 7 O at 1.93 to 2.22 Å, and lies on a site of Hf, which in the perfect crystal has 7 neighbours at a mean 2.15 Å.", "nearest_atoms_Å": ["Sc -1.21 0.22 -1.08", "Ta 1.20 -0.22 1.08", "O -0.37 0.88 0.86", "O 0.08 -1.63 1.79", "O 0.55 -0.84 -0.72", "O -0.04 1.74 -1.81", "O 1.86 1.21 2.44", "O 2.78 -1.28 0.18", "O -1.89 -1.25 -2.51", "O -2.76 1.35 -0.07", "O 2.30 1.31 -0.10", "O 2.33 -1.22 2.70", "O -2.33 -1.34 0.13", "O -2.39 1.30 -2.75"]}, "Bader_charges_and_volumes_in_HSE06": "Sc +2.19 e and 8.3 Å³; Ta +3.10 e and 9.0 Å³", "elastic_dipole_eV": {"HSE06": [-5.0, -6.3, -4.4, -0.4, -0.3, -0.8], "DD-r²SCAN": [-5.1, -6.5, -4.5, -0.3, -0.4, -0.8], "r²SCAN": [-4.6, -5.9, -4.2, -0.3, -0.3, -0.7], "HSEsol": [-5.1, -6.5, -4.6, -0.2, -0.5, -0.7]}, "relaxation_volume_Å3": {"HSE06": -3.7, "DD-r²SCAN": -3.8, "r²SCAN": -3.6, "HSEsol": -3.9}, "slopes_of_the_formation_energy": {"meV_per_%_of_biaxial_strain": {"(0 0 1)": {"HSE06": 72, "DD-r²SCAN": 71, "r²SCAN": 63, "HSEsol": 72}}, "meV_per_%_of_strain_under_uniaxial_stress": {"[1 0 0]": {"HSE06": 19, "DD-r²SCAN": 20, "r²SCAN": 17, "HSEsol": 19}}}}, {"charge": -1, "net_spin_μB": 1, "structure_in_HSE06": {"point_group_within_0.04_Å": "1", "in_words": "One Ta has 7 O at 2.02 to 2.24 Å, and lies on a site of Hf, which in the perfect crystal has 7 neighbours at a mean 2.15 Å. One Sc has 7 O at 2.05 to 2.34 Å, and lies on a site of Hf, which in the perfect crystal has 7 neighbours at a mean 2.15 Å. The largest moments, in μB, are 0.70 on Ta.", "nearest_atoms_Å": ["Ta -1.22 0.23 -1.05", "Sc 1.21 -0.22 1.05", "O 0.45 -0.90 -0.84", "O -0.04 1.66 -1.84", "O -0.56 0.84 0.75", "O 0.06 -1.74 1.82", "O -1.84 -1.26 -2.50", "O -2.85 1.32 -0.10", "O 2.82 -1.35 0.09", "O 1.90 1.25 2.51", "O -2.31 -1.33 0.11", "O -2.33 1.24 -2.71", "O 2.35 1.34 -0.13", "O 2.40 -1.30 2.75"]}, "Bader_charges_and_volumes_in_HSE06": "Ta +2.68 e and 10.5 Å³; Sc +2.18 e and 8.3 Å³", "elastic_dipole_eV": {"HSE06": [0.5, -4.6, -3.2, -0.3, -1.9, -0.9], "DD-r²SCAN": [1.5, -4.5, -1.4, -0.3, -2.2, -0.9], "r²SCAN": [1.0, -4.6, -1.9, -0.4, -2.2, -0.9], "HSEsol": [1.5, -5.2, -1.0, -0.4, -2.5, -0.7]}, "relaxation_volume_Å3": {"HSE06": -1.2, "DD-r²SCAN": 0.1, "r²SCAN": -0.3, "HSEsol": 0.4}, "relaxation_volume_with_the_Fermi_level_at_the_conduction_band_Å3": {"HSE06": -1.2, "DD-r²SCAN": -1.1, "r²SCAN": -1.2, "HSEsol": -1.4}, "slopes_of_the_formation_energy": {"meV_per_%_of_biaxial_strain": {"(0 0 1)": {"HSE06": 5, "DD-r²SCAN": 11, "r²SCAN": 10, "HSEsol": 21}}, "meV_per_%_of_strain_under_uniaxial_stress": {"[1 0 0]": {"HSE06": -36, "DD-r²SCAN": -45, "r²SCAN": -41, "HSEsol": -49}}}}], "levels": [{"transition": "(+1/0)", "notes": ["These charges' lowest forms are different centres, on unlike sites, along unlike axes or with their parts exchanged. So this level and its shifts hold only if the defect can move from one to the other."], "above_the_valence_band_eV": {"HSE06": 0.38, "DD-r²SCAN": 0.86, "HSEsol": 0.32}, "growth_of_its_distance_from_the_valence_band_meV_per_GPa": {"HSE06": -3, "DD-r²SCAN": -1, "HSEsol": 3}, "growth_of_its_distance_from_the_conduction_band_meV_per_GPa": {"HSE06": 3, "DD-r²SCAN": 8, "HSEsol": 8}}, {"transition": "(0/-1)", "above_the_valence_band_eV": {"HSE06": 4.8, "DD-r²SCAN": 5.24, "r²SCAN": 4.08, "HSEsol": 4.86}, "growth_of_its_distance_from_the_valence_band_meV_per_GPa": {"HSE06": 16, "DD-r²SCAN": 25, "r²SCAN": 21, "HSEsol": 27}, "growth_of_its_distance_from_the_conduction_band_meV_per_GPa": {"HSE06": -16, "DD-r²SCAN": -17, "r²SCAN": -15, "HSEsol": -16}}], "agreement_of_the_methods": "Each of the defect's volumes and slopes has 3 to 4 methods. Of the 14 that aren't close to zero, they differ on the sign of 1 (the volume of the charge -1), and their range is a median 21% of the largest size. They agree on the order of the charges' volumes.", "series_in_HSE06": {"hydrostatic_pressure": {"volume_change_%": [-1.5, 0.0, 1.5], "pressure_GPa": [3.05, 0.0, -3.16], "band_gap_eV": [5.732, 5.718, 5.723], "charge_+1": {"change_in_formation_energy_meV": [-74, 0, 56], "the_same_at_the_conduction_band_meV": [-60, 0, 60], "mean_distance_from_Sc_to_its_6_nearest_O_Å": [2.131, 2.14, 2.149], "mean_distance_from_Ta_to_its_5_nearest_O_Å": [2.011, 2.014, 2.016]}, "charge_0": {"change_in_formation_energy_meV": [-75, 0, 73], "mean_distance_from_Sc_to_its_6_nearest_O_Å": [2.147, 2.157, 2.168], "mean_distance_from_Ta_to_its_5_nearest_O_Å": [2.011, 2.013, 2.015]}, "charge_-1": {"change_in_formation_energy_meV": [-12, 0, 30], "mean_distance_from_Ta_to_its_7_nearest_O_Å": [2.115, 2.124, 2.134], "mean_distance_from_Sc_to_its_6_nearest_O_Å": [2.145, 2.155, 2.166]}, "(+1/0)_between_different_centres_above_the_valence_band_eV": [0.376, 0.378, 0.395], "(0/-1)_above_the_valence_band_eV": [4.861, 4.798, 4.755]}, "biaxial_strain_on_(0 0 1)": {"strain_%": [-2.0, -1.0, 0.0, 1.0, 2.0], "stress_GPa": [-8.91, -4.41, 0.0, 4.24, 8.28], "volume_change_per_unit_strain": 1.08, "band_gap_eV": [5.882, 5.782, 5.718, 5.67, 5.63], "rise_of_the_valence_top_beyond_its_mean_slope_meV": [-37, -8, 0, -7, -28], "charge_+1": {"change_in_formation_energy_meV": [-206, -90, 0, 69, 117], "the_same_at_the_conduction_band_meV": [-42, -27, 0, 21, 29], "mean_distance_from_Sc_to_its_6_nearest_O_Å": [2.114, 2.127, 2.14, 2.153, 2.166], "mean_distance_from_Ta_to_its_5_nearest_O_Å": [1.999, 2.006, 2.014, 2.02, 2.026]}, "charge_0": {"change_in_formation_energy_meV": [-158, -75, 0, 64, 118], "mean_distance_from_Sc_to_its_6_nearest_O_Å": [2.131, 2.144, 2.157, 2.17, 2.184], "mean_distance_from_Ta_to_its_5_nearest_O_Å": [1.995, 2.004, 2.013, 2.021, 2.029]}, "charge_-1": {"change_in_formation_energy_meV": [-7, -5, 0, 4, 6], "mean_distance_from_Ta_to_its_7_nearest_O_Å": [2.108, 2.116, 2.124, 2.133, 2.142], "mean_distance_from_Sc_to_its_6_nearest_O_Å": [2.129, 2.142, 2.155, 2.169, 2.183]}, "(+1/0)_between_different_centres_above_the_valence_band_eV": [0.425, 0.394, 0.378, 0.373, 0.379], "(0/-1)_above_the_valence_band_eV": [4.949, 4.867, 4.798, 4.737, 4.686]}, "uniaxial_stress_along_[1 0 0]": {"strain_%": [-1.0, 0.0, 1.0], "stress_GPa": [-2.48, 0.0, 2.59], "volume_change_per_unit_strain": 0.49, "band_gap_eV": [5.737, 5.718, 5.7], "charge_+1": {"change_in_formation_energy_meV": [-34, 0, 29], "the_same_at_the_conduction_band_meV": [-15, 0, 11], "mean_distance_from_Sc_to_its_6_nearest_O_Å": [2.137, 2.14, 2.143], "mean_distance_from_Ta_to_its_5_nearest_O_Å": [2.013, 2.014, 2.015]}, "charge_0": {"change_in_formation_energy_meV": [-20, 0, 20], "mean_distance_from_Sc_to_its_6_nearest_O_Å": [2.154, 2.157, 2.16], "mean_distance_from_Ta_to_its_5_nearest_O_Å": [2.012, 2.013, 2.015]}, "charge_-1": {"change_in_formation_energy_meV": [36, 0, -36], "mean_distance_from_Ta_to_its_7_nearest_O_Å": [2.122, 2.124, 2.127], "mean_distance_from_Sc_to_its_6_nearest_O_Å": [2.152, 2.155, 2.158]}, "(+1/0)_between_different_centres_above_the_valence_band_eV": [0.392, 0.378, 0.369], "(0/-1)_above_the_valence_band_eV": [4.853, 4.798, 4.741]}}, "run_times": ["HSE06 relaxation and search for lower states of the perfect supercell, in the DFT code (144 atoms): 42 s on one H200.", "HSE06 relaxation and search for lower states, in the DFT code, 3 runs (144 atoms): 45 to 66 s each on one H100.", "HSE06 relaxations and searches for lower states under strain of the perfect supercell, in the DFT code, 2 runs (144 atoms): 76 to 92 s each on one H200.", "HSE06 relaxations and searches for lower states under strain of the perfect supercell, in the DFT code (144 atoms): 138 s on one H100.", "HSE06 relaxations and searches for lower states under strain, in the DFT code, 3 runs (144 atoms): 305 to 427 s each on one H100.", "DD-r²SCAN relaxation and search for lower states of the perfect supercell, in the DFT code (144 atoms): 56 s on one H200.", "DD-r²SCAN relaxation and search for lower states, in the DFT code, 3 runs (144 atoms): 58 to 81 s each on one H100.", "r²SCAN relaxation and search for lower states of the perfect supercell, in the DFT code (144 atoms): 178 s on 16 vCPUs (AMD EPYC).", "r²SCAN relaxation and search for lower states, in the DFT code, 3 runs (144 atoms): 286 to 466 s each on 16 vCPUs (AMD EPYC 9755, Intel Xeon 6975P-C).", "HSEsol relaxation and search for lower states of the perfect supercell, in the DFT code (144 atoms): 58 s on one H100.", "HSEsol relaxation and search for lower states, in the DFT code, 3 runs (144 atoms): 59 to 92 s each on one H100."]}